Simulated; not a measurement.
{"series": "Wet etching by HF with acetic acid, with 3 further water molecules: Si(SiH₃)–SiH₃, with H or OH on the centre", "what_changes": "the number of OH groups on the centre", "about": "These values are gathered from the members' own records, and the series may have further members that aren't given here. A pair of members is compared in the methods that have both. The methods disagree on it if two put it in opposite orders, each by more than any stated margin, and it's otherwise too close to tell if one is within that margin. Signs are counted likewise. A percentage is null where the mean size is within the margin. Agreement between methods doesn't show that they're right.", "quantities": [{"quantity": "the free-energy barrier at 25 °C, in kJ/mol, as the largest rise from the separate reactants, their complex or an intermediate", "methods_and_checks": ["Each cluster is a free molecule, whose name gives the bond that breaks after a dash, or as atoms 1 and 2 of its SMILES, and one step's rate isn't a film's etch rate. The functionals' values are def2-TZVPD single points by PySCF 2.15.1, in SMD water unless another continuum is named, on B3LYP-D4's structures, which a learned potential proposed, and with B3LYP-D4's vibrations. Any CCSD(T) is Psi4 1.11's DLPNO, with MP2's correction to the basis limit and ωB97M-V's solvation. The separate reactants are the cluster alone, and the etchant with its waters, each at 1 mol/L but for water, which is pure. Every method's barrier is along the path whose top is the lowest found by ωB97M-V, though it may start from a minimum beside that path, and every method's highest free energy is on that same path, which needn't be the lowest by the other methods. These calculations missed their check against measurements. ωB97M-V's barriers are 13 kJ/mol (17%) off on average for molecules in water, and order 49 of 53 clearly different pairs rightly, but its differences are about as far off as the measured ones are large. Against films' etch rates it's 27 kJ/mol (30%) off for Si, Ge and their compounds, and 44 (54%) too low for metals' oxides. It orders only 24 of 35 clear pairs of films rightly, and wrongly makes nitride faster than silica in dilute HF, and Ge slower than Si in H₂O₂.", "The etchant's parts start together, and the cost of bringing them together from a dilute bath is left out."], "members": [{"member": "SiH₂(SiH₃)–SiH₃", "note": "Associative. Its zero leaves out the coming together of C₂H₄O₂ and HF from a dilute bath, whose free energy is +5 kJ/mol by ωB97M-V at 1 mol/L, from three waters round each.", "ωB97M-V": 102.3, "PBE0-D3(BJ)": 108.6, "r²SCAN-D4": 102.1, "LC-ωPBE-D3(BJ)": 113.3, "ωB97M-V in C-PCM": 113.1}, {"member": "Si(SiH₃)(OH)₂–SiH₃", "note": "Associative. Its zero leaves out the coming together of C₂H₄O₂ and HF from a dilute bath, whose free energy is +5 kJ/mol by ωB97M-V at 1 mol/L, from three waters round each.", "ωB97M-V": 66.8, "PBE0-D3(BJ)": 68.0, "r²SCAN-D4": 61.8, "LC-ωPBE-D3(BJ)": 82.0, "ωB97M-V in C-PCM": 80.4}], "agreement": {"margin": 4.0, "all methods": {"on_each_member's_sign": {"agree": 2, "disagree": 0}, "on_each_pair's_order": {"agree": 1, "disagree": 0}}, "PBE0-D3(BJ) against ωB97M-V": {"on_each_member's_sign": {"agree": 2, "disagree": 0}, "on_each_pair's_order": {"agree": 1, "disagree": 0}, "mean_difference": 3.75, "mean_absolute_difference_as_percent_of_the_mean_size": 4.4, "mean_absolute_difference_in_changes_between_members_as_percent_of_their_mean_size": 14.4}, "r²SCAN-D4 against ωB97M-V": {"on_each_member's_sign": {"agree": 2, "disagree": 0}, "on_each_pair's_order": {"agree": 1, "disagree": 0}, "mean_difference": -2.6, "mean_absolute_difference_as_percent_of_the_mean_size": 3.1, "mean_absolute_difference_in_changes_between_members_as_percent_of_their_mean_size": 13.5}, "LC-ωPBE-D3(BJ) against ωB97M-V": {"on_each_member's_sign": {"agree": 2, "disagree": 0}, "on_each_pair's_order": {"agree": 1, "disagree": 0}, "mean_difference": 13.1, "mean_absolute_difference_as_percent_of_the_mean_size": 15.5, "mean_absolute_difference_in_changes_between_members_as_percent_of_their_mean_size": 11.8}, "ωB97M-V in C-PCM against ωB97M-V": {"on_each_member's_sign": {"agree": 2, "disagree": 0}, "on_each_pair's_order": {"agree": 1, "disagree": 0}, "mean_difference": 12.2, "mean_absolute_difference_as_percent_of_the_mean_size": 14.4, "mean_absolute_difference_in_changes_between_members_as_percent_of_their_mean_size": 7.9}}}, {"quantity": "the path's highest free energy above the separate reactants at 25 °C, in kJ/mol", "methods_and_checks": ["Each cluster is a free molecule, whose name gives the bond that breaks after a dash, or as atoms 1 and 2 of its SMILES, and one step's rate isn't a film's etch rate. The functionals' values are def2-TZVPD single points by PySCF 2.15.1, in SMD water unless another continuum is named, on B3LYP-D4's structures, which a learned potential proposed, and with B3LYP-D4's vibrations. Any CCSD(T) is Psi4 1.11's DLPNO, with MP2's correction to the basis limit and ωB97M-V's solvation. The separate reactants are the cluster alone, and the etchant with its waters, each at 1 mol/L but for water, which is pure. Every method's barrier is along the path whose top is the lowest found by ωB97M-V, though it may start from a minimum beside that path, and every method's highest free energy is on that same path, which needn't be the lowest by the other methods. These calculations missed their check against measurements. ωB97M-V's barriers are 13 kJ/mol (17%) off on average for molecules in water, and order 49 of 53 clearly different pairs rightly, but its differences are about as far off as the measured ones are large. Against films' etch rates it's 27 kJ/mol (30%) off for Si, Ge and their compounds, and 44 (54%) too low for metals' oxides. It orders only 24 of 35 clear pairs of films rightly, and wrongly makes nitride faster than silica in dilute HF, and Ge slower than Si in H₂O₂.", "The etchant's parts start together, and the cost of bringing them together from a dilute bath is left out."], "members": [{"member": "SiH₂(SiH₃)–SiH₃", "ωB97M-V": 102.3, "PBE0-D3(BJ)": 108.6, "r²SCAN-D4": 102.1, "LC-ωPBE-D3(BJ)": 113.3, "ωB97M-V in C-PCM": 113.1}, {"member": "Si(SiH₃)(OH)₂–SiH₃", "ωB97M-V": 66.8, "PBE0-D3(BJ)": 68.0, "r²SCAN-D4": 61.8, "LC-ωPBE-D3(BJ)": 82.0, "ωB97M-V in C-PCM": 80.4}], "agreement": {"margin": 4.0, "all methods": {"on_each_member's_sign": {"agree": 2, "disagree": 0}, "on_each_pair's_order": {"agree": 1, "disagree": 0}}, "PBE0-D3(BJ) against ωB97M-V": {"on_each_member's_sign": {"agree": 2, "disagree": 0}, "on_each_pair's_order": {"agree": 1, "disagree": 0}, "mean_difference": 3.75, "mean_absolute_difference_as_percent_of_the_mean_size": 4.4, "mean_absolute_difference_in_changes_between_members_as_percent_of_their_mean_size": 14.4}, "r²SCAN-D4 against ωB97M-V": {"on_each_member's_sign": {"agree": 2, "disagree": 0}, "on_each_pair's_order": {"agree": 1, "disagree": 0}, "mean_difference": -2.6, "mean_absolute_difference_as_percent_of_the_mean_size": 3.1, "mean_absolute_difference_in_changes_between_members_as_percent_of_their_mean_size": 13.5}, "LC-ωPBE-D3(BJ) against ωB97M-V": {"on_each_member's_sign": {"agree": 2, "disagree": 0}, "on_each_pair's_order": {"agree": 1, "disagree": 0}, "mean_difference": 13.1, "mean_absolute_difference_as_percent_of_the_mean_size": 15.5, "mean_absolute_difference_in_changes_between_members_as_percent_of_their_mean_size": 11.8}, "ωB97M-V in C-PCM against ωB97M-V": {"on_each_member's_sign": {"agree": 2, "disagree": 0}, "on_each_pair's_order": {"agree": 1, "disagree": 0}, "mean_difference": 12.2, "mean_absolute_difference_as_percent_of_the_mean_size": 14.4, "mean_absolute_difference_in_changes_between_members_as_percent_of_their_mean_size": 7.9}}}]}